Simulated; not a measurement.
{"subject": "Diffusion of In along the Σ5 (310)[001] symmetric tilt boundary of Cu (fcc)", "series": ["Solutes and the host's own atoms diffusing along the Σ5 (310)[001] symmetric tilt boundary of Cu (fcc), in which the moving element changes", "Diffusion of In along grain boundaries of Cu (fcc), in which the boundary changes", "Diffusion of In along the Σ5 (310)[001] symmetric tilt boundary of metals, in which the host changes"], "method": "Plane-wave PAW r²SCAN, at a cutoff of 450 eV, with no spin–orbit coupling, zero-point energy, tunnelling or entropy. The periodic cell has 160 sites and one defect, 9.1 Å from its images. Its size is fixed, as are the atoms at its second boundary, 11.6 Å away. The perfect crystal's cell has 108 sites, and meshes that are about as dense. A learned potential proposed the defect's forms and the hops between them, some of several atoms at once, within about 4.5 Å of the boundary. An optimiser of ours then relaxed on r²SCAN's forces the forms that might be lowest, and the forms and saddles of the lowest routes, aiming at 0.03 eV/Å, on 4 k-points and with a Gaussian smearing of 0.25 eV. Those runs had no spin. Each relaxed hop was traced from end to end, in steps that move no atom by more than about 1 Å, so a short one may have no points but its ends and its top. No frequencies were calculated. Each energy is a single point on 32 k-points, with a search for lower electronic states, extrapolated from a smearing of 0.15 eV. There the program solves a few k-points and interpolates to the rest, and the search's trials take a coarser mesh. The other methods are such single points on r²SCAN's deciding structures, on 32 k-points, scaled to their own volume of Cu: PBEsol (360 eV, lengths × 0.9964) and RPBE (360 eV, lengths × 1.0269). Lengths, charges and moments are r²SCAN's. A route is a chain of hops that carries In on without end, at least partly along the named direction, and its migration barrier is its highest point over that defect's lowest form. A guest and its vacancy or extra atom travel together, within about half the cell's width, so routes on which they part are left out. Each activation energy counts from the lowest state in its own cell, so where the boundary binds the mover it can have a higher one than the crystal and still carry more. An activation energy adds the cost of forming that defect from the lowest state of In in the same cell, with the host's atoms taken from or given to the perfect crystal.", "known_errors": "In random cases without a gap, a second search, twice as hard and on another potential, changed the easiest direction's value by 0.03 eV on average (2% of the mean value), and by over 0.1 eV in 4 of 32, and the other direction's by 0.02 eV on average (1% of the mean value), and by over 0.1 eV in 3 of 32. In tests, mostly of metals' grain boundaries, a new search in a cell of about twice the area changed the easiest direction's value by 0.15 eV on average (8% of the mean value), and by over 0.1 eV in 7 of 12, and the other direction's by 0.13 eV on average (6% of the mean value), and by over 0.1 eV in 3 of 11. One ordered boundary or interface at 0 K isn't a real one, which is more disordered and has many routes.", "lab_check": "This sort missed its lab check, of activation energies in metals. Differences between guests in one metal were off by 0.41 eV, or 148% of their measured size. Differences between metals' self-diffusion were off by 0.50 eV, or 54% of their measured size. Most guests' measurements are of the triple product, which includes segregation, and were compared with the route's top over the guest in the perfect crystal. The median of three of our higher-energy boundaries stood for a polycrystal. Each was taken in its easiest direction, though a real polycrystal needs the harder ones too.", "clean_boundary": {"method": "r²SCAN", "crystal": "fcc", "sigma": 5, "disorientation_deg": 36.87, "energy_J_m2": 0.972, "excess_volume_A": 0.33, "work_of_separation_J_m2": 2.82, "roomiest_hole_radius_A": 2.03, "roomiest_hole_radius_in_the_bulk_A": 1.79, "repeat_in_coincidence_cells": 1, "found_by": "A search of 1,189 trials on interatomic potentials, ranked by the learned PET-MAD, varied the grains' slide, the boundary's number of atoms and its repeat, at the crystal's composition. r²SCAN relaxed the lowest candidates, and this is the lowest of those that ended soundly, or the simplest that ties with it."}, "in_the_perfect_crystal": [{"defect": "In on a site", "searched": {"PET-MAD": {"starts": 5, "forms": 1}, "r²SCAN": {"forms": 1}}, "forms": [{"form": "A", "In": {"neighbours_A": {"Cu": [2.61, 2.61, 2.61, 2.61, 2.61, 2.62, 2.62, 2.62, 2.62, 2.62, 2.62, 2.62]}, "next_atom_beyond_those_A": 3.58, "Voronoi_volume_A3": 12.6, "from_the_nearest_Cu_site_A": 0.0, "Bader_charge_e": 0.42}, "over_the_lowest_form_eV": {"r²SCAN": 0.0}}], "lowest_form_over_the_lowest_state_of_In_here_eV": {"r²SCAN": 0.0, "PBEsol": 0.0, "RPBE": 0.0}}, {"defect": "In in place of Cu, with one Cu vacancy", "searched": {"PET-MAD": {"starts": 20, "forms": 5, "paths": 9}, "r²SCAN": {"forms": 2, "paths": 2, "further_tops_looked_at": 1}}, "forms": [{"form": "A", "In": {"neighbours_A": {"Cu": [2.56, 2.56, 2.56, 2.56, 2.61, 2.61, 2.69, 2.69, 2.69, 2.69, 2.76]}, "next_atom_beyond_those_A": 3.38, "Voronoi_volume_A3": 14.1, "from_the_nearest_Cu_site_A": 0.22, "Bader_charge_e": 0.43}, "emptiest_Cu_site_before_it_was_emptied": {"neighbours_A": {"Cu": [2.53, 2.53, 2.53, 2.53, 2.53, 2.53, 2.53, 2.53, 2.53, 2.53, 2.53, 2.53]}, "next_atom_beyond_those_A": 3.58, "Voronoi_volume_A3": 11.4}, "nearest_atom_to_that_site_now_A": 2.31, "In_to_that_A": 2.31, "over_the_lowest_form_eV": {"r²SCAN": 0.0}}, {"form": "B", "In": {"neighbours_A": {"Cu": [2.61, 2.61, 2.61, 2.61, 2.61, 2.62, 2.62, 2.62, 2.62, 2.62, 2.62, 2.62]}, "next_atom_beyond_those_A": 3.56, "Voronoi_volume_A3": 12.7, "from_the_nearest_Cu_site_A": 0.02, "Bader_charge_e": 0.42}, "emptiest_Cu_site_before_it_was_emptied": {"neighbours_A": {"Cu": [2.53, 2.53, 2.53, 2.53, 2.53, 2.53, 2.53, 2.53, 2.53, 2.53, 2.53, 2.53]}, "next_atom_beyond_those_A": 3.58, "Voronoi_volume_A3": 11.4}, "nearest_atom_to_that_site_now_A": 2.43, "In_to_that_A": 4.36, "over_the_lowest_form_eV": {"r²SCAN": 0.29}}], "lowest_form_over_the_lowest_state_of_In_here_eV": {"r²SCAN": 0.86, "PBEsol": 0.96, "RPBE": 0.75}, "main_hops": [{"hop": 1, "between_forms": ["A", "A"], "atoms_that_move_A": [["In", 2.09]], "In_at_the_top": {"neighbours_A": {"Cu": [2.46, 2.46, 2.46, 2.46, 2.78, 2.79, 2.79, 2.79]}, "next_atom_beyond_those_A": 3.32, "Voronoi_volume_A3": 15.6, "Bader_charge_e": 0.5}, "top_over_its_two_ends_eV": {"r²SCAN": [0.43, 0.43]}, "top_over_the_lowest_form_eV": {"r²SCAN": 0.43}}, {"hop": 2, "between_forms": ["A", "B"], "atoms_that_move_A": [["Cu", 2.42]], "Cu_at_the_top": {"neighbours_A": {"Cu": [2.34, 2.34, 2.34, 2.35]}, "next_atom_beyond_those_A": 2.74, "Voronoi_volume_A3": 14.5, "Bader_charge_e": 0.07}, "top_over_its_two_ends_eV": {"r²SCAN": [0.83, 0.54]}, "top_over_the_lowest_form_eV": {"r²SCAN": 0.83}}], "lowest_route_in_any_direction": {"hops_in_a_repeat": 7, "repeat_A": 2.53, "highest_hop": 2, "migration_barrier_eV": {"r²SCAN": 0.83, "PBEsol": 0.84, "RPBE": 0.71}}}, {"defect": "In as an interstitial, or on a site beside an interstitial Cu atom", "not_calculated": "The learned potential put this defect's forms, and any routes that it found, over 1 eV above another's."}], "at_the_boundary": [{"defect": "In on a site", "searched": {"PET-MAD": {"starts": 25, "forms": 9}, "r²SCAN": {"forms": 1}}, "forms": [{"form": "A", "In": {"height_A": 0.0, "neighbours_A": {"Cu": [2.69, 2.69, 2.7, 2.7, 2.7, 2.7, 2.87, 2.87, 2.87, 2.87, 2.9, 2.9, 2.9, 2.91]}, "next_atom_beyond_those_A": 3.56, "Voronoi_volume_A3": 15.2, "from_the_nearest_Cu_site_A": 0.05, "Bader_charge_e": 0.53}, "over_the_lowest_form_eV": {"r²SCAN": 0.0}}], "lowest_form_over_the_lowest_state_of_In_here_eV": {"r²SCAN": 0.0, "PBEsol": 0.0, "RPBE": 0.0}}, {"defect": "In in place of Cu, with one Cu vacancy", "searched": {"PET-MAD": {"starts": 202, "forms": 163, "paths": 290}, "r²SCAN": {"forms": 15, "paths": 14, "further_tops_looked_at": 10}}, "forms": [{"form": "A", "In": {"height_A": 0.01, "neighbours_A": {"Cu": [2.65, 2.65, 2.67, 2.86, 2.86, 2.86, 2.87, 2.98, 3.0, 3.19, 3.19, 3.21, 3.21]}, "next_atom_beyond_those_A": 3.44, "Voronoi_volume_A3": 17.1, "from_the_nearest_Cu_site_A": 1.14, "Bader_charge_e": 0.45}, "emptiest_Cu_site_before_it_was_emptied": {"height_A": 1.15, "neighbours_A": {"Cu": [2.29, 2.42, 2.44, 2.44, 2.44, 2.51, 2.52, 2.52, 2.65, 2.65]}, "next_atom_beyond_those_A": 3.43, "Voronoi_volume_A3": 11.9}, "nearest_atom_to_that_site_now_A": 1.16, "In_to_that_A": 1.16, "over_the_lowest_form_eV": {"r²SCAN": 0.0}}, {"form": "B", "In": {"height_A": 1.05, "neighbours_A": {"Cu": [2.56, 2.58, 2.59, 2.69, 2.71, 2.76, 2.81, 2.83, 2.91, 2.96, 2.98, 3.1, 3.14]}, "next_atom_beyond_those_A": 3.41, "Voronoi_volume_A3": 15.6, "from_the_nearest_Cu_site_A": 0.62, "Bader_charge_e": 0.48}, "emptiest_Cu_site_before_it_was_emptied": {"height_A": 0.0, "neighbours_A": {"Cu": [2.41, 2.41, 2.43, 2.43, 2.43, 2.43, 2.51, 2.51, 2.56, 2.56]}, "next_atom_beyond_those_A": 3.46, "Voronoi_volume_A3": 11.4}, "nearest_atom_to_that_site_now_A": 1.87, "In_to_that_A": 1.87, "over_the_lowest_form_eV": {"r²SCAN": 0.59}}, {"form": "C", "In": {"height_A": 1.16, "neighbours_A": {"Cu": [2.52, 2.57, 2.6, 2.61, 2.63, 2.74, 2.76, 2.79, 3.03, 3.1, 3.1, 3.14, 3.17, 3.22, 3.27]}, "next_atom_beyond_those_A": 3.86, "Voronoi_volume_A3": 15.3, "from_the_nearest_Cu_site_A": 0.69, "Bader_charge_e": 0.47}, "emptiest_Cu_site_before_it_was_emptied": {"height_A": 1.15, "neighbours_A": {"Cu": [2.29, 2.42, 2.44, 2.44, 2.44, 2.51, 2.52, 2.52, 2.65, 2.65]}, "next_atom_beyond_those_A": 3.43, "Voronoi_volume_A3": 11.9}, "nearest_atom_to_that_site_now_A": 1.93, "In_to_that_A": 1.93, "over_the_lowest_form_eV": {"r²SCAN": 0.61}}, {"form": "D", "In": {"height_A": 1.39, "neighbours_A": {"Cu": [2.5, 2.56, 2.56, 2.58, 2.61, 2.71, 2.73, 2.88, 3.11, 3.15, 3.19]}, "next_atom_beyond_those_A": 3.58, "Voronoi_volume_A3": 15.9, "from_the_nearest_Cu_site_A": 0.73, "Bader_charge_e": 0.44}, "emptiest_Cu_site_before_it_was_emptied": {"height_A": 2.71, "neighbours_A": {"Cu": [2.44, 2.44, 2.5, 2.51, 2.51, 2.52, 2.52, 2.54, 2.56, 2.56, 2.56, 2.89]}, "next_atom_beyond_those_A": 3.55, "Voronoi_volume_A3": 11.6}, "nearest_atom_to_that_site_now_A": 1.77, "In_to_that_A": 1.77, "over_the_lowest_form_eV": {"r²SCAN": 0.81}}, {"form": "E", "In": {"height_A": 1.48, "neighbours_A": {"Cu": [2.49, 2.57, 2.63, 2.63, 2.64, 2.65, 2.72, 2.78, 2.8, 2.85, 3.0]}, "next_atom_beyond_those_A": 3.33, "Voronoi_volume_A3": 15.1, "from_the_nearest_Cu_site_A": 0.23, "Bader_charge_e": 0.46}, "emptiest_Cu_site_before_it_was_emptied": {"height_A": 2.1, "neighbours_A": {"Cu": [2.41, 2.42, 2.51, 2.51, 2.53, 2.53, 2.55, 2.55, 2.55, 2.55, 2.83, 2.83]}, "next_atom_beyond_those_A": 3.56, "Voronoi_volume_A3": 11.8}, "nearest_atom_to_that_site_now_A": 2.01, "In_to_that_A": 2.34, "over_the_lowest_form_eV": {"r²SCAN": 1.04}}, {"form": "F", "In": {"height_A": 1.05, "neighbours_A": {"Cu": [2.4, 2.54, 2.57, 2.57, 2.62, 2.63, 2.68, 2.69, 2.73, 2.76]}, "next_atom_beyond_those_A": 3.45, "Voronoi_volume_A3": 14.0, "from_the_nearest_Cu_site_A": 0.13, "Bader_charge_e": 0.36}, "emptiest_Cu_site_before_it_was_emptied": {"height_A": 1.15, "neighbours_A": {"Cu": [2.29, 2.42, 2.44, 2.44, 2.44, 2.51, 2.52, 2.52, 2.65, 2.65]}, "next_atom_beyond_those_A": 3.43, "Voronoi_volume_A3": 11.9}, "nearest_atom_to_that_site_now_A": 2.0, "In_to_that_A": 3.62, "over_the_lowest_form_eV": {"r²SCAN": 1.1}}, {"form": "G", "In": {"height_A": 1.96, "neighbours_A": {"Cu": [2.47, 2.58, 2.59, 2.6, 2.65, 2.66, 2.76, 2.77, 2.78, 2.81, 2.99]}, "next_atom_beyond_those_A": 3.29, "Voronoi_volume_A3": 14.9, "from_the_nearest_Cu_site_A": 0.27, "Bader_charge_e": 0.42}, "emptiest_Cu_site_before_it_was_emptied": {"height_A": 1.56, "neighbours_A": {"Cu": [2.43, 2.43, 2.52, 2.52, 2.53, 2.53, 2.53, 2.55, 2.55, 2.56, 2.82, 3.13]}, "next_atom_beyond_those_A": 3.55, "Voronoi_volume_A3": 12.2}, "nearest_atom_to_that_site_now_A": 2.23, "In_to_that_A": 2.3, "over_the_lowest_form_eV": {"r²SCAN": 1.12}}], "lowest_form_over_the_lowest_state_of_In_here_eV": {"r²SCAN": 0.41, "PBEsol": 0.4, "RPBE": 0.31}, "main_hops": [{"hop": 1, "between_forms": ["E", "B"], "atoms_that_move_A": [["Cu", 2.2]], "Cu_at_the_top": {"height_A": 0.75, "neighbours_A": {"Cu": [2.31, 2.4, 2.42, 2.49, 2.75, 2.93], "In": [2.53]}, "next_atom_beyond_those_A": 3.0, "Voronoi_volume_A3": 14.8, "Bader_charge_e": -0.03}, "top_over_its_two_ends_eV": {"r²SCAN": [0.2, 0.64]}, "top_over_the_lowest_form_eV": {"r²SCAN": 1.24}}, {"hop": 2, "between_forms": ["one that isn't listed", "G"], "atoms_that_move_A": [["Cu", 2.33]], "Cu_at_the_top": {"height_A": 1.1, "neighbours_A": {"Cu": [2.34, 2.35, 2.41, 2.43, 2.56, 2.68, 2.71, 2.83]}, "next_atom_beyond_those_A": 3.01, "Voronoi_volume_A3": 14.3, "Bader_charge_e": 0.01}, "top_over_the_lowest_form_eV": {"r²SCAN": 1.24}}, {"hop": 3, "between_forms": ["E", "G"], "atoms_that_move_A": [["In", 2.11]], "In_at_the_top": {"height_A": 1.72, "neighbours_A": {"Cu": [2.43, 2.49, 2.6, 2.62, 2.65, 2.75, 2.83, 2.94, 2.95, 2.97]}, "next_atom_beyond_those_A": 3.26, "Voronoi_volume_A3": 15.9, "Bader_charge_e": 0.46}, "top_over_its_two_ends_eV": {"r²SCAN": [0.25, 0.17]}, "top_over_the_lowest_form_eV": {"r²SCAN": 1.29}}, {"hop": 4, "between_forms": ["B", "B"], "atoms_that_move_A": [["Cu", 2.68], ["Cu", 2.68]], "Cu_at_the_top": {"height_A": 0.03, "neighbours_A": {"Cu": [2.33, 2.37, 2.37, 2.47, 2.47, 2.49, 2.56], "In": [2.65]}, "next_atom_beyond_those_A": 3.26, "Voronoi_volume_A3": 13.4, "Bader_charge_e": -0.05}, "top_over_its_two_ends_eV": {"r²SCAN": [0.71, 0.71]}, "top_over_the_lowest_form_eV": {"r²SCAN": 1.31}}, {"hop": 5, "between_forms": ["C", "F"], "atoms_that_move_A": [["Cu", 2.62], ["In", 2.02]], "In_at_the_top": {"height_A": 1.11, "neighbours_A": {"Cu": [2.42, 2.56, 2.57, 2.58, 2.59, 2.61, 2.67, 2.71, 2.73, 2.76]}, "next_atom_beyond_those_A": 3.46, "Voronoi_volume_A3": 13.8, "Bader_charge_e": 0.35}, "top_over_its_two_ends_eV": {"r²SCAN": [0.81, 0.32]}, "top_over_the_lowest_form_eV": {"r²SCAN": 1.42}}, {"hop": 6, "between_forms": ["D", "F"], "atoms_that_move_A": [["Cu", 2.22]], "Cu_at_the_top": {"height_A": 2.05, "neighbours_A": {"Cu": [2.29, 2.36, 2.48, 2.6, 2.69, 2.78], "In": [2.55]}, "next_atom_beyond_those_A": 3.03, "Voronoi_volume_A3": 14.7, "Bader_charge_e": -0.0}, "top_over_its_two_ends_eV": {"r²SCAN": [0.66, 0.37]}, "top_over_the_lowest_form_eV": {"r²SCAN": 1.47}}], "lowest_route_along_[001]": {"hops_in_a_repeat": 7, "repeat_A": {"[001]": 3.58, "[1-30]": 0.0}, "highest_hop": 4, "migration_barrier_eV": {"r²SCAN": 1.31, "PBEsol": 1.43, "RPBE": 1.14}}, "lowest_route_along_[1-30]": {"highest_hop": 6, "migration_barrier_eV": {"r²SCAN": 1.47, "PBEsol": 1.55, "RPBE": 1.28}}}, {"defect": "In as an interstitial, or on a site beside an interstitial Cu atom", "searched": {"PET-MAD": {"starts": 137, "forms": 69, "paths": 432}, "r²SCAN": {"forms": 11, "paths": 11, "further_tops_looked_at": 19}}, "forms": [{"form": "A", "In": {"height_A": 0.0, "neighbours_A": {"Cu": [2.7, 2.7, 2.71, 2.71, 2.71, 2.71, 2.88, 2.88, 2.92, 2.93, 2.93, 2.93, 2.93, 2.94]}, "next_atom_beyond_those_A": 3.5, "Voronoi_volume_A3": 15.4, "from_the_nearest_Cu_site_A": 0.08, "Bader_charge_e": 0.54}, "Cu_atom_farthest_off_a_site": {"height_A": 0.02, "neighbours_A": {"Cu": [2.3, 2.3, 2.31, 2.36, 2.36, 2.36, 2.36, 2.52, 2.52, 2.74, 2.8]}, "next_atom_beyond_those_A": 3.79, "Voronoi_volume_A3": 10.3, "from_the_nearest_Cu_site_A": 1.92}, "In_to_that_A": 3.82, "host_atoms_well_off_their_sites": 1, "over_the_lowest_form_eV": {"r²SCAN": 0.0}}, {"form": "B", "In": {"height_A": 1.51, "neighbours_A": {"Cu": [2.52, 2.61, 2.7, 2.7, 2.71, 2.72, 2.77, 2.8, 2.87, 2.93, 3.15, 3.17]}, "next_atom_beyond_those_A": 3.27, "Voronoi_volume_A3": 15.7, "from_the_nearest_Cu_site_A": 0.98, "Bader_charge_e": 0.49}, "Cu_atom_farthest_off_a_site": {"height_A": 0.24, "neighbours_A": {"Cu": [2.31, 2.34, 2.38, 2.38, 2.39, 2.4, 2.41, 2.48, 2.52, 2.52]}, "next_atom_beyond_those_A": 3.19, "Voronoi_volume_A3": 10.6, "from_the_nearest_Cu_site_A": 1.92}, "In_to_that_A": 4.47, "host_atoms_well_off_their_sites": 2, "over_the_lowest_form_eV": {"r²SCAN": 0.79}}, {"form": "C", "In": {"height_A": 1.04, "neighbours_A": {"Cu": [2.46, 2.47, 2.51, 2.54, 2.57, 2.6, 2.72, 2.73, 2.75, 2.97, 3.11, 3.15]}, "next_atom_beyond_those_A": 3.47, "Voronoi_volume_A3": 13.9, "from_the_nearest_Cu_site_A": 0.48, "Bader_charge_e": 0.43}, "Cu_atom_farthest_off_a_site": {"height_A": 0.03, "neighbours_A": {"Cu": [2.31, 2.32, 2.33, 2.34, 2.34, 2.37, 2.48, 2.55, 2.77, 2.92], "In": [2.51]}, "next_atom_beyond_those_A": 3.75, "Voronoi_volume_A3": 10.6, "from_the_nearest_Cu_site_A": 1.98}, "In_to_that_A": 2.51, "host_atoms_well_off_their_sites": 1, "over_the_lowest_form_eV": {"r²SCAN": 0.97}}, {"form": "D", "In": {"height_A": 1.64, "neighbours_A": {"Cu": [2.51, 2.55, 2.55, 2.55, 2.56, 2.56, 2.64, 2.64, 2.75, 2.79, 2.8, 2.94]}, "next_atom_beyond_those_A": 3.27, "Voronoi_volume_A3": 13.0, "from_the_nearest_Cu_site_A": 0.16, "Bader_charge_e": 0.44}, "Cu_atom_farthest_off_a_site": {"height_A": 0.26, "neighbours_A": {"Cu": [2.29, 2.3, 2.32, 2.33, 2.4, 2.4, 2.5, 2.72, 2.72], "In": [2.51]}, "next_atom_beyond_those_A": 3.1, "Voronoi_volume_A3": 10.9, "from_the_nearest_Cu_site_A": 1.83}, "In_to_that_A": 2.51, "host_atoms_well_off_their_sites": 1, "over_the_lowest_form_eV": {"r²SCAN": 1.16}}, {"form": "E", "In": {"height_A": 0.93, "neighbours_A": {"Cu": [2.51, 2.53, 2.57, 2.63, 2.68, 2.7, 2.7, 2.83, 2.89, 3.07, 3.13]}, "next_atom_beyond_those_A": 3.15, "Voronoi_volume_A3": 14.8, "from_the_nearest_Cu_site_A": 1.17, "Bader_charge_e": 0.44}, "Cu_atom_farthest_off_a_site": {"height_A": 0.4, "neighbours_A": {"Cu": [2.32, 2.33, 2.41, 2.42, 2.43, 2.45, 2.53, 2.69, 2.78], "In": [2.7]}, "next_atom_beyond_those_A": 3.09, "Voronoi_volume_A3": 11.9, "from_the_nearest_Cu_site_A": 1.76}, "In_to_that_A": 2.7, "host_atoms_well_off_their_sites": 3, "over_the_lowest_form_eV": {"r²SCAN": 1.25}}, {"form": "F", "In": {"height_A": 0.94, "neighbours_A": {"Cu": [2.64, 2.67, 2.68, 2.7, 2.7, 2.7, 2.71, 2.82, 2.91, 3.05, 3.08, 3.24]}, "next_atom_beyond_those_A": 3.41, "Voronoi_volume_A3": 16.0, "from_the_nearest_Cu_site_A": 1.01, "Bader_charge_e": 0.49}, "Cu_atom_farthest_off_a_site": {"height_A": 0.13, "neighbours_A": {"Cu": [2.29, 2.32, 2.34, 2.36, 2.39, 2.41, 2.49, 2.49, 2.59, 2.69, 2.84, 2.96]}, "next_atom_beyond_those_A": 3.5, "Voronoi_volume_A3": 10.8, "from_the_nearest_Cu_site_A": 1.87}, "In_to_that_A": 4.62, "host_atoms_well_off_their_sites": 4, "over_the_lowest_form_eV": {"r²SCAN": 1.26}}, {"form": "G", "In": {"height_A": 1.74, "neighbours_A": {"Cu": [2.45, 2.48, 2.53, 2.61, 2.62, 2.64, 2.65, 2.68, 2.73, 2.95]}, "next_atom_beyond_those_A": 3.19, "Voronoi_volume_A3": 14.0, "from_the_nearest_Cu_site_A": 1.28, "Bader_charge_e": 0.41}, "Cu_atom_farthest_off_a_site": {"height_A": 0.54, "neighbours_A": {"Cu": [2.36, 2.42, 2.43, 2.49, 2.5, 2.53, 2.57, 2.58, 2.59], "In": [2.62]}, "next_atom_beyond_those_A": 3.2, "Voronoi_volume_A3": 12.3, "from_the_nearest_Cu_site_A": 1.41}, "In_to_that_A": 2.62, "host_atoms_well_off_their_sites": 3, "over_the_lowest_form_eV": {"r²SCAN": 1.31}}], "lowest_form_over_the_lowest_state_of_In_here_eV": {"r²SCAN": 0.26, "PBEsol": 0.26, "RPBE": 0.24}, "main_hops": [{"hop": 1, "between_forms": ["E", "C"], "atoms_that_move_A": [["Cu", 1.18], ["In", 1.02], ["Cu", 0.87]], "In_at_the_top": {"height_A": 0.93, "neighbours_A": {"Cu": [2.51, 2.53, 2.57, 2.63, 2.68, 2.7, 2.7, 2.83, 2.89, 3.07, 3.13]}, "next_atom_beyond_those_A": 3.15, "Voronoi_volume_A3": 14.8, "Bader_charge_e": 0.44}, "top": "Its higher end, as no barrier was found between the two.", "top_over_its_two_ends_eV": {"r²SCAN": [0.0, 0.28]}, "top_over_the_lowest_form_eV": {"r²SCAN": 1.25}}, {"hop": 2, "between_forms": ["C", "B"], "atoms_that_move_A": [["Cu", 2.04], ["Cu", 1.82], ["In", 1.39]], "In_at_the_top": {"height_A": 1.15, "neighbours_A": {"Cu": [2.45, 2.52, 2.55, 2.57, 2.6, 2.72, 2.72, 2.77, 2.89, 2.9, 3.06]}, "next_atom_beyond_those_A": 3.25, "Voronoi_volume_A3": 14.5, "Bader_charge_e": 0.47}, "top_over_its_two_ends_eV": {"r²SCAN": [0.29, 0.48]}, "top_over_the_lowest_form_eV": {"r²SCAN": 1.26}}, {"hop": 3, "between_forms": ["one that isn't listed", "F"], "atoms_that_move_A": [["Cu", 1.67], ["Cu", 1.17], ["In", 0.91], ["Cu", 0.83]], "In_at_the_top": {"height_A": 0.98, "neighbours_A": {"Cu": [2.6, 2.67, 2.67, 2.7, 2.71, 2.72, 2.73, 2.75, 2.81, 2.95, 3.08, 3.21, 3.28]}, "next_atom_beyond_those_A": 3.34, "Voronoi_volume_A3": 15.5, "Bader_charge_e": 0.48}, "top_over_the_lowest_form_eV": {"r²SCAN": 1.32}}, {"hop": 4, "between_forms": ["F", "E"], "atoms_that_move_A": [["Cu", 1.84], ["Cu", 1.7], ["Cu", 1.41]], "Cu_at_the_top": {"height_A": 1.63, "neighbours_A": {"Cu": [2.35, 2.4, 2.42, 2.42, 2.48, 2.48, 2.64, 2.65, 2.67, 2.73]}, "next_atom_beyond_those_A": 3.19, "Voronoi_volume_A3": 12.3, "Bader_charge_e": -0.03}, "top_over_its_two_ends_eV": {"r²SCAN": [0.07, 0.08]}, "top_over_the_lowest_form_eV": {"r²SCAN": 1.34}}, {"hop": 5, "between_forms": ["B", "G"], "atoms_that_move_A": [["Cu", 1.95], ["In", 1.65], ["Cu", 1.64], ["Cu", 0.92], ["Cu", 0.84], ["Cu", 0.81]], "In_at_the_top": {"height_A": 1.86, "neighbours_A": {"Cu": [2.49, 2.51, 2.52, 2.57, 2.62, 2.68, 2.69, 2.77, 2.8, 2.99, 3.08]}, "next_atom_beyond_those_A": 3.32, "Voronoi_volume_A3": 14.2, "Bader_charge_e": 0.42}, "top_over_its_two_ends_eV": {"r²SCAN": [0.61, 0.09]}, "top_over_the_lowest_form_eV": {"r²SCAN": 1.4}}, {"hop": 6, "between_forms": ["D", "G"], "atoms_that_move_A": [["Cu", 1.51], ["In", 1.3], ["Cu", 1.28], ["Cu", 0.96]], "In_at_the_top": {"height_A": 1.7, "neighbours_A": {"Cu": [2.46, 2.49, 2.54, 2.59, 2.6, 2.62, 2.62, 2.71, 2.84, 2.92]}, "next_atom_beyond_those_A": 3.23, "Voronoi_volume_A3": 14.1, "Bader_charge_e": 0.42}, "top_over_its_two_ends_eV": {"r²SCAN": [0.29, 0.14]}, "top_over_the_lowest_form_eV": {"r²SCAN": 1.45}}], "lowest_route_along_[001]": {"hops_in_a_repeat": 13, "repeat_A": {"[001]": 3.58, "[1-30]": 0.0}, "highest_hop": 4, "migration_barrier_eV": {"r²SCAN": 1.34, "PBEsol": 1.36, "RPBE": 1.13}}, "lowest_route_along_[1-30]": {"hops_in_a_repeat": 7, "repeat_A": {"[001]": 0.0, "[1-30]": 5.65}, "highest_hop": 6, "migration_barrier_eV": {"r²SCAN": 1.45, "PBEsol": 1.46, "RPBE": 1.23}}}], "result": {"in the perfect crystal": {"carried_in_r²SCAN_by": "In in place of Cu, with one Cu vacancy", "activation_energy_eV": {"r²SCAN": 1.69, "PBEsol": 1.79, "RPBE": 1.46}}, "along [001]": {"carried_in_r²SCAN_by": "In as an interstitial, or on a site beside an interstitial Cu atom", "activation_energy_eV": {"r²SCAN": 1.6, "PBEsol": 1.62, "RPBE": 1.37}}, "along [1-30]": {"carried_in_r²SCAN_by": "In as an interstitial, or on a site beside an interstitial Cu atom", "activation_energy_eV": {"r²SCAN": 1.71, "PBEsol": 1.72, "RPBE": 1.46}}, "segregation_energy_eV_negative_if_bound": {"r²SCAN": -1.05, "PBEsol": -1.07, "RPBE": -0.89}, "easiest_top_over_the_lowest_state_in_the_perfect_crystal_eV": {"r²SCAN": 0.55, "PBEsol": 0.55, "RPBE": 0.48}, "easiest_direction_less_the_perfect_crystal_eV": {"r²SCAN": -0.09, "PBEsol": -0.18, "RPBE": -0.1}, "agreement": "The methods agree on the sign. In r²SCAN, PBEsol and RPBE the activation energy is lower along the boundary. They span 0.09 eV, or 50% of the largest.", "with_the_segregation_energy_counted": {"about": "That difference plus the segregation energy is the change in the activation energy of the flux of In, while it's dilute and in equilibrium with the perfect crystal. A strongly bound one soon fills its sites, and then gains less.", "easiest_direction_less_the_perfect_crystal_eV": {"r²SCAN": -1.15, "PBEsol": -1.25, "RPBE": -0.98}, "agreement": "The methods agree on the sign. In r²SCAN, PBEsol and RPBE that flux has a lower activation energy along the boundary. They span 0.27 eV, or 22% of the largest."}, "log10_rates": {"about": "The common logarithm of (kT/h) exp(−E/kT), per second, with that activation energy as E. The prefactor is assumed, and entropies and correlation are left out, so it may be off by a few powers of ten.", "at_100_C": {"easiest direction": {"r²SCAN": -8.7, "PBEsol": -9.0, "RPBE": -5.6, "spread": 3.4}, "perfect crystal": {"r²SCAN": -9.9, "PBEsol": -11.3, "RPBE": -6.8, "spread": 4.5}}, "at_400_C": {"easiest direction": {"r²SCAN": 1.2, "PBEsol": 1.0, "RPBE": 2.9, "spread": 1.9}, "perfect crystal": {"r²SCAN": 0.5, "PBEsol": -0.3, "RPBE": 2.2, "spread": 2.5}}}}, "structures": {"of": "In as an interstitial, or on a site beside an interstitial Cu atom, at the boundary, relaxed in r²SCAN", "cell_A": [[7.1513, 5.6536, 0.0], [-7.1513, 5.6536, 0.0], [0.0, 0.0, 23.2678]], "boundary_at_z_A": 11.63, "symbols": "Cu Cu Cu Cu Cu Cu Cu Cu Cu Cu Cu Cu Cu Cu Cu Cu Cu Cu Cu Cu Cu Cu Cu Cu Cu Cu Cu Cu Cu Cu Cu Cu Cu Cu Cu Cu Cu Cu Cu Cu Cu Cu Cu Cu Cu Cu Cu Cu Cu Cu Cu Cu Cu Cu Cu Cu Cu Cu Cu Cu Cu Cu Cu Cu Cu Cu Cu Cu Cu Cu Cu Cu Cu Cu Cu Cu Cu Cu Cu Cu Cu Cu Cu Cu Cu Cu Cu Cu Cu Cu Cu Cu Cu Cu Cu Cu Cu Cu Cu Cu Cu Cu Cu Cu Cu Cu Cu Cu Cu Cu Cu Cu Cu Cu Cu Cu Cu Cu Cu Cu Cu Cu Cu Cu Cu Cu Cu Cu Cu Cu Cu Cu Cu Cu Cu Cu Cu Cu Cu Cu Cu Cu Cu Cu Cu Cu Cu Cu Cu Cu Cu Cu Cu Cu Cu Cu Cu Cu Cu Cu In", "lowest_form_A": [[-0.89, 10.37, 0.0], [-2.68, 6.55, 0.0], [-2.68, 8.78, 1.15], [-0.89, 7.06, 1.56], [-0.89, 7.06, 21.7], [-2.68, 8.78, 22.12], [2.68, 4.71, 0.0], [0.89, 0.9, 0.0], [0.89, 3.13, 1.15], [2.68, 1.4, 1.56], [2.68, 1.4, 21.7], [0.89, 3.13, 22.12], [2.68, 10.37, 0.0], [0.89, 6.55, 0.0], [0.89, 8.78, 1.15], [2.68, 7.06, 1.56], [2.68, 7.06, 21.7], [0.89, 8.78, 22.12], [6.26, 10.37, 0.0], [4.47, 6.55, 0.0], [4.47, 8.78, 1.15], [6.26, 7.06, 1.56], [6.26, 7.06, 21.7], [4.47, 8.78, 22.12], [-2.68, 11.01, 2.09], [-0.89, 9.35, 2.69], [-2.68, 7.6, 3.28], [-0.89, 5.92, 3.81], [-2.68, 9.89, 4.36], [-0.88, 8.18, 4.95], [-2.67, 6.48, 5.51], [-0.89, 10.44, 6.05], [-2.68, 8.75, 6.6], [-0.86, 7.04, 7.22], [-2.69, 11.0, 7.74], [-0.9, 9.32, 8.29], [-2.69, 7.57, 8.79], [-0.89, 5.89, 9.5], [-2.66, 9.91, 9.98], [-1.09, 8.09, 10.45], [-2.74, 6.48, 11.62], [-0.89, 10.3, 11.63], [-1.11, 8.1, 12.82], [-2.67, 9.93, 13.28], [-0.88, 5.9, 13.75], [-2.69, 7.59, 14.48], [-0.9, 9.33, 14.97], [-2.69, 11.01, 15.53], [-0.85, 7.05, 16.04], [-2.68, 8.76, 16.66], [-0.9, 10.45, 17.22], [-2.67, 6.49, 17.75], [-0.88, 8.19, 18.31], [-2.68, 9.89, 18.9], [-0.89, 5.93, 19.46], [-2.68, 7.61, 19.99], [-0.89, 9.35, 20.57], [-2.68, 11.01, 21.18], [0.89, 5.36, 2.09], [2.68, 3.7, 2.69], [0.89, 1.95, 3.27], [2.69, 0.27, 3.81], [0.89, 4.23, 4.36], [2.68, 2.53, 4.93], [0.9, 0.84, 5.48], [2.67, 4.79, 6.06], [0.9, 3.09, 6.62], [2.67, 1.39, 7.17], [0.9, 5.35, 7.8], [2.68, 3.66, 8.3], [0.9, 1.94, 8.9], [2.73, 0.28, 9.47], [0.9, 4.16, 10.08], [2.81, 2.52, 10.45], [0.9, -1.29, 13.4], [2.77, 4.68, 11.63], [2.82, 2.53, 12.81], [0.9, 4.18, 13.17], [2.73, 0.3, 13.8], [0.9, 1.95, 14.36], [2.67, 3.68, 14.96], [0.9, 5.36, 15.46], [2.67, 1.4, 16.09], [0.9, 3.1, 16.64], [2.67, 4.8, 17.2], [0.9, 0.84, 17.79], [2.68, 2.54, 18.33], [0.9, 4.24, 18.9], [2.69, 0.28, 19.46], [0.9, 1.96, 20.0], [2.68, 3.7, 20.58], [0.9, 5.36, 21.18], [0.89, 11.01, 2.09], [2.68, 9.35, 2.69], [0.89, 7.6, 3.28], [2.68, 5.92, 3.81], [0.9, 9.88, 4.37], [2.67, 8.18, 4.95], [0.89, 6.47, 5.51], [2.69, 10.44, 6.05], [0.9, 8.74, 6.65], [2.65, 7.04, 7.22], [0.9, 11.03, 7.7], [2.69, 9.32, 8.29], [0.9, 7.6, 9.01], [2.68, 5.89, 9.5], [0.9, 9.98, 9.87], [2.88, 8.09, 10.45], [0.9, 6.22, 11.57], [2.68, 10.3, 11.63], [2.9, 8.1, 12.82], [0.9, 8.52, 11.66], [2.68, 5.9, 13.75], [0.9, 7.62, 14.25], [2.69, 9.33, 14.97], [0.9, 11.05, 15.57], [2.65, 7.05, 16.04], [0.9, 8.75, 16.61], [2.69, 10.45, 17.22], [0.9, 6.48, 17.75], [2.68, 8.19, 18.31], [0.9, 9.89, 18.89], [2.68, 5.93, 19.46], [0.9, 7.6, 19.99], [2.68, 9.35, 20.57], [0.9, 11.01, 21.18], [4.47, 11.01, 2.09], [6.26, 9.35, 2.69], [4.46, 7.6, 3.28], [6.25, 5.93, 3.81], [4.47, 9.89, 4.36], [6.26, 8.19, 4.93], [4.46, 6.48, 5.51], [6.27, 10.44, 6.06], [4.47, 8.74, 6.6], [6.28, 7.04, 7.17], [4.49, 10.99, 7.74], [6.27, 9.31, 8.3], [4.48, 7.57, 8.79], [6.22, 5.94, 9.47], [4.46, 9.91, 9.98], [6.13, 8.17, 10.45], [4.53, 6.49, 11.63], [6.17, 10.34, 11.63], [6.13, 8.18, 12.81], [4.47, 9.93, 13.28], [6.21, 5.95, 13.8], [4.49, 7.59, 14.48], [6.28, 9.33, 14.96], [4.49, 11.0, 15.53], [6.28, 7.05, 16.09], [4.47, 8.76, 16.66], [6.27, 10.45, 17.2], [4.46, 6.49, 17.75], [6.26, 8.19, 18.33], [4.47, 9.89, 18.9], [6.25, 5.93, 19.46], [4.46, 7.61, 19.99], [6.26, 9.35, 20.58], [4.47, 11.01, 21.18], [0.9, 1.02, 11.63]], "top_of_the_easiest_route_A": [[-0.89, 10.37, 0.0], [-2.68, 6.55, 0.0], [-2.68, 8.78, 1.15], [-0.89, 7.06, 1.56], [-0.89, 7.06, 21.7], [-2.68, 8.78, 22.12], [2.68, 4.71, 0.0], [0.89, 0.9, 0.0], [0.89, 3.13, 1.15], [2.68, 1.4, 1.56], [2.68, 1.4, 21.7], [0.89, 3.13, 22.12], [2.68, 10.37, 0.0], [0.89, 6.55, 0.0], [0.89, 8.78, 1.15], [2.68, 7.06, 1.56], [2.68, 7.06, 21.7], [0.89, 8.78, 22.12], [6.26, 10.37, 0.0], [4.47, 6.55, 0.0], [4.47, 8.78, 1.15], [6.26, 7.06, 1.56], [6.26, 7.06, 21.7], [4.47, 8.78, 22.12], [-2.68, 11.01, 2.08], [-0.89, 9.36, 2.69], [-2.67, 7.62, 3.28], [-0.89, 5.94, 3.81], [-2.67, 9.92, 4.35], [-0.87, 8.21, 4.94], [-2.67, 6.5, 5.53], [-0.85, 10.48, 6.02], [-2.68, 8.78, 6.56], [-0.85, 7.07, 7.19], [-2.66, 11.0, 7.59], [-0.82, 9.32, 8.25], [-2.66, 7.7, 8.71], [-1.03, 6.23, 9.68], [-4.36, 8.16, 12.83], [-2.84, 6.38, 11.75], [-0.65, 11.29, 11.67], [-1.03, 7.97, 12.8], [-2.58, 9.88, 13.3], [-0.98, 5.79, 13.84], [-2.7, 7.51, 14.46], [-0.91, 9.24, 15.0], [-2.7, 10.96, 15.59], [-0.93, 6.97, 16.11], [-2.69, 8.69, 16.69], [-0.89, 10.41, 17.23], [-2.7, 6.43, 17.78], [-0.91, 8.15, 18.35], [-2.69, 9.86, 18.92], [-0.91, 5.9, 19.47], [-2.69, 7.58, 20.0], [-0.9, 9.34, 20.59], [-2.68, 11.0, 21.19], [0.9, 5.36, 2.09], [2.69, 3.71, 2.69], [0.9, 1.96, 3.26], [2.7, 0.29, 3.8], [0.9, 4.24, 4.36], [2.68, 2.55, 4.93], [0.92, 0.88, 5.47], [2.67, 4.81, 6.03], [0.9, 3.13, 6.68], [2.66, 1.45, 7.21], [0.9, 5.44, 7.68], [2.64, 3.78, 8.34], [0.87, 1.9, 9.04], [2.83, 0.34, 9.49], [1.12, 5.16, 10.0], [2.92, 2.56, 10.41], [1.5, 0.88, 11.62], [2.73, 4.67, 11.75], [0.79, 3.12, 11.21], [0.88, 4.13, 13.4], [2.7, 0.16, 13.74], [0.95, 1.85, 14.4], [2.71, 3.61, 15.02], [0.86, 5.3, 15.56], [2.68, 1.32, 16.09], [0.9, 3.04, 16.66], [2.66, 4.75, 17.24], [0.9, 0.79, 17.78], [2.68, 2.5, 18.34], [0.88, 4.2, 18.91], [2.68, 0.24, 19.47], [0.89, 1.93, 20.0], [2.68, 3.68, 20.58], [0.89, 5.35, 21.19], [0.9, 11.01, 2.08], [2.69, 9.36, 2.68], [0.9, 7.62, 3.26], [2.69, 5.94, 3.8], [0.92, 9.91, 4.36], [2.69, 8.22, 4.93], [0.91, 6.51, 5.47], [2.7, 10.49, 6.07], [0.94, 8.77, 6.62], [2.69, 7.06, 7.19], [0.91, 11.09, 7.68], [2.66, 9.38, 8.35], [0.95, 7.6, 8.93], [3.52, 5.71, 9.74], [0.86, 10.28, 9.92], [2.94, 7.94, 10.45], [0.87, 6.28, 12.2], [2.66, 10.11, 11.57], [2.56, 8.06, 12.84], [0.78, 9.87, 13.23], [2.68, 5.84, 13.91], [0.82, 7.53, 14.43], [2.64, 9.26, 14.97], [0.91, 10.94, 15.53], [2.65, 7.01, 16.12], [0.87, 8.69, 16.68], [2.66, 10.39, 17.23], [0.87, 6.44, 17.79], [2.66, 8.15, 18.36], [0.88, 9.86, 18.92], [2.67, 5.9, 19.48], [0.88, 7.58, 20.01], [2.68, 9.34, 20.59], [0.89, 11.0, 21.19], [4.47, 11.02, 2.08], [6.26, 9.36, 2.67], [4.47, 7.62, 3.26], [6.27, 5.94, 3.79], [4.48, 9.91, 4.34], [6.28, 8.22, 4.92], [4.48, 6.54, 5.47], [6.28, 10.46, 6.07], [4.49, 8.84, 6.57], [6.31, 7.14, 7.15], [4.54, 11.03, 7.78], [6.42, 9.43, 8.54], [4.49, 7.7, 8.64], [6.08, 5.92, 9.29], [4.48, 9.93, 10.01], [5.78, 7.93, 10.58], [4.32, 6.54, 12.1], [6.22, 10.35, 11.61], [6.28, 8.04, 12.86], [4.45, 9.74, 13.21], [6.23, 5.89, 13.99], [4.43, 7.56, 14.45], [6.23, 9.23, 15.01], [4.43, 10.91, 15.52], [6.26, 7.02, 16.14], [4.44, 8.69, 16.68], [6.23, 10.39, 17.23], [4.46, 6.45, 17.79], [6.25, 8.16, 18.36], [4.46, 9.85, 18.92], [6.25, 5.9, 19.47], [4.46, 7.58, 20.01], [6.25, 9.34, 20.59], [4.46, 11.0, 21.19], [0.67, 8.4, 11.22], [-1.91, 9.27, 10.68]]}, "run_times": ["search for forms and paths on the learned potential PET-MAD, 24 runs (107 to 161 atoms): 2 to 5,518 s each on 8 vCPUs (AMD EPYC, AMD EPYC 9755).", "search for forms and paths on the learned potential PET-MAD, 3 runs (159 to 161 atoms): 40 to 4,398 s each on 16 vCPUs (AMD EPYC).", "r²SCAN relaxations of forms, paths and saddles in the DFT code, 51 runs (107 to 161 atoms): 109 to 2,784 s each on 8 vCPUs (AMD EPYC).", "r²SCAN single point, with a search for lower electronic states, in the DFT code, 6 runs (107 to 160 atoms): 34 to 69 s each on one H100.", "PBEsol stresses of the perfect crystal, for its lattice, in the DFT code (1 atoms): 4 s on 16 vCPUs (AMD EPYC).", "PBEsol single point, with a search for lower electronic states, in the DFT code, 9 runs (159 to 161 atoms): 25 to 30 s each on one H200.", "RPBE stresses of the perfect crystal, for its lattice, in the DFT code (1 atoms): 5 s on 16 vCPUs (AMD EPYC).", "RPBE single point, with a search for lower electronic states, in the DFT code, 9 runs (159 to 161 atoms): 24 to 34 s each on one H200.", "r²SCAN relaxations of forms, paths and saddles in the DFT code, 4 runs (159 atoms): 10 to 43 s each on one H100.", "force constants on the learned potential PET-MAD, from which DFT's optimiser starts, 3 runs (159 atoms): 81 to 101 s each on 8 vCPUs (AMD EPYC, AMD EPYC 9755).", "r²SCAN single point, with a search for lower electronic states, in the DFT code, 11 runs (108 to 160 atoms): 371 to 974 s each on 16 vCPUs (AMD EPYC, Intel Xeon).", "PBEsol single point, with a search for lower electronic states, in the DFT code, 2 runs (159 atoms): 25 to 28 s each on one H100.", "RPBE single point, with a search for lower electronic states, in the DFT code, 2 runs (159 atoms): 27 to 29 s each on one H100.", "r²SCAN relaxations of forms, paths and saddles in the DFT code, 12 runs (161 atoms): 72 to 899 s each on 16 vCPUs (AMD EPYC).", "r²SCAN single point, with a search for lower electronic states, in the DFT code, 16 runs (107 to 161 atoms): 30 to 65 s each on one H200.", "PBEsol single point, with a search for lower electronic states, in the DFT code (160 atoms): 453 s on 16 vCPUs (AMD EPYC).", "RPBE single point, with a search for lower electronic states, in the DFT code (160 atoms): 482 s on 16 vCPUs (AMD EPYC).", "PBEsol single point, with a search for lower electronic states, in the DFT code, 4 runs (107 to 108 atoms): 311 to 441 s each on 8 vCPUs (AMD EPYC).", "RPBE single point, with a search for lower electronic states, in the DFT code, 4 runs (107 to 108 atoms): 323 to 346 s each on 8 vCPUs (AMD EPYC)."]}